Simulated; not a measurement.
{"material": "Cmcm InVO₄(011) on P6₃/mmc K₃Sb(10-10)", "family": "junctions of semiconductors and insulators", "design": {"substrate": "K3Sb", "film": "InVO4", "fit": 1}, "method": "One abrupt interface between two stoichiometric slabs in vacuum, at 0 K, with the film strained to the substrate. Indices are on the axes of each space group's standard setting. Each crystal was relaxed beforehand in r²SCAN+rVV10 in VASP. The learned potential PET-MAD ranked its faces and endings, and with D3 chose the arrangement, and but for magnetic metals and some other magnets set the film's thinning and inner displacements and each slab's far face, which DFT holds as they are. r²SCAN+rVV10 in our DFT code (PAW, 480 eV, dipole correction) relaxed up to 6 Å on each side of the interface, and the same atoms of each slab alone, for up to three pairs of endings. The values are those of the pair with the highest work of separation less the cost of its two cuts, which is the potential's less what the bare slabs gain in DFT. Band edges are those of the unstrained bulk crystals in HSE06, plus any spin–orbit shift from r²SCAN in VASP, lined up by the atoms' potentials in each slab's middle, and followed to the interface along any field there.", "check_against_measurements": {"summary": "The valence offsets were compared with published measurements on 103 pairs, whatever face was measured, and the conduction offsets on 40, many of them derived from measured gaps. They were 0.91 and 0.93 eV off (root mean square). Half of the valence offsets were within 0.38 eV, but 19 missed by over 1 eV, and the worst by 3.9 eV. Sorted afterwards, those with a face that is said to be made neutral by a partly filled plane, or with a warning of a field, did no better than predicting no change, and those with a gap of over 6 eV were about 1.2 eV off. The work and the dipole are unchecked. About a fifth of the library was added after this comparison: most of its magnets, ordered alloys and semimetals, every crystal of over 24 atoms, and those with Pr, Nd or a noble gas.", "properties": {"valence offset": {"bar": "missed, with a mean error in a change of 0.92 eV, against a bar of 0.35 and 1.76 for predicting no change", "least_change_taken_as_resolved": "0.95 eV"}, "conduction offset": {"bar": "missed, with a mean error in a change of 0.70 eV, against a bar of 0.35 and 1.42 for predicting no change", "least_change_taken_as_resolved": "0.95 eV"}}}, "warnings": ["Nothing tests how far the two crystals would react in time, or whether this interface could be grown. Other faces, endings or oxygen contents can give very different values."], "caution": "Some of these results are doubtful; see the notes after them.", "substrate": {"formula": "K3Sb", "space_group": "P6_3/mmc", "lattice_lengths_A": [6.03, 6.03, 10.693], "face": "(10-10)", "cells_in_the_ending": 1, "outer_planes_before_relaxing": "K, K₂Sb at 1.7 Å (the cut goes through a plane of K₂, and leaves it partly filled, with K)", "on_the_relaxed_bare_face": "each element's outermost atom lies at a depth of 0.0 Å for K and 1.8 Å for Sb", "hse06_gap_eV": 0.87, "r2scan_rvv10_gap_without_spin_orbit_coupling_eV": 0.79, "spin_orbit_coupling_included": true, "bare_ionisation_energy_eV": 2.53, "bare_electron_affinity_eV": 1.66}, "film": {"formula": "InVO4", "space_group": "Cmcm", "lattice_lengths_A": [5.751, 8.446, 6.621], "face": "(011)", "cells_in_the_ending": 1, "outer_planes_before_relaxing": "O₄, V at 0.6 Å, In₂ at 1.2 Å, V at 1.8 Å (the cut goes through a plane of O₆, and leaves it partly filled, with O₄)", "on_the_relaxed_bare_face": "each element's outermost atom lies at a depth of 0.0 Å for O, 0.6 Å for V and 1.2 Å for In", "note": "The lattice lengths are the unstrained crystal's, and the bare levels the strained film's.", "hse06_gap_eV": 4.65, "r2scan_rvv10_gap_without_spin_orbit_coupling_eV": 3.53, "spin_orbit_coupling_included": true, "bare_ionisation_energy_eV": 8.93, "bare_electron_affinity_eV": 4.28}, "fit": "1 cell of InVO₄(011) on 1 of K₃Sb(10-10), with [100] along [1-210], in 64.5 Å² and 124 atoms; the film is strained by +4.9% and −0.4% in the plane and −2.0% along its normal", "values": {"valence_offset_eV": -3.68, "conduction_offset_eV": 0.1, "work_of_separation_J_per_m2": 1.16, "shortest_distance_across_A": 2.13, "interface_dipole_eV": 2.71, "alignment": "between types I and II, as the two conduction edges are nearly level"}, "standard_errors": {}, "definitions": {"valence_offset_eV": "The film's valence edge less the substrate's.", "conduction_offset_eV": "The film's conduction edge less the substrate's.", "work_of_separation_J_per_m2": "The energy to part the interface into two relaxed slabs, with the film still strained.", "shortest_distance_across_A": "The shortest distance between an atom of the substrate and one of the film.", "interface_dipole_eV": "How far joining raises the film's levels against the substrate's, from where a common vacuum level puts them."}, "search": ["the learned potential PET-MAD, with D3's dispersion, relaxed 32 placings, and has a work of separation of 1.21 J/m² for this one", "K₃Sb ends, before relaxing and in one cell of its face, in K, K₂Sb at 1.7 Å (the cut goes through a plane of K₂, and leaves it partly filled, with K)", "InVO₄ ends, before relaxing and in one cell of its face, in O₄, V at 0.6 Å, In₂ at 1.2 Å, V at 1.8 Å (the cut goes through a plane of O₆, and leaves it partly filled, with O₄)"], "other_endings": [], "bonding": "shortest distance across 2.13 Å (O–Sb, the film's atom first); contacts within 1.17 times their covalent radii and 0.7 Å of both atoms' shortest: O–Sb 1.6 per nm² at 2.13 Å, O–K 17.1 per nm² at 2.63–3.01 Å, V–K 6.2 per nm² at 3.29–3.51 Å, In–K 3.1 per nm² at 3.41–3.48 Å", "structure": {"cell_A": [[6.03, 0.0, 0.0], [0.0, 10.693, 0.0], [0.0, 0.0, 57.6]], "symbols": "K K K Sb K K Sb K K K K Sb K K Sb K K K K Sb K K Sb K K K K Sb K K Sb K K K K Sb K K Sb K O O O O V In In V O O O O O O O O V In In V O O O O O O O O V In In V O O O O O O O O V In In V O O O O O O O O V In In V O O O O O O O O V In In V O O O O O O O O V In In V O O O O", "substrate_atoms": 40, "positions_from_the_learned_potential_A": [[3.02, 8.03, 6.69], [6.03, 4.52, 8.44], [6.03, 0.82, 8.44], [0.0, 8.02, 8.53], [3.01, 6.23, 10.21], [3.01, 9.8, 10.22], [3.01, 2.67, 10.02], [6.03, 8.01, 11.99], [6.03, 2.67, 11.87], [3.02, 4.46, 13.68], [3.02, 0.89, 13.68], [3.02, 8.02, 13.68], [0.0, 6.23, 15.42], [0.0, 9.81, 15.42], [0.0, 2.67, 15.42], [3.02, 8.02, 17.16], [3.02, 2.67, 17.16], [6.03, 4.46, 18.9], [6.03, 0.89, 18.9], [6.03, 8.02, 18.9], [3.02, 6.23, 20.64], [3.02, 9.81, 20.64], [3.02, 2.67, 20.64], [0.0, 8.02, 22.38], [0.0, 2.67, 22.38], [3.02, 4.46, 24.12], [3.02, 0.89, 24.12], [3.02, 8.02, 24.12], [0.0, 6.23, 25.86], [0.0, 9.81, 25.86], [0.0, 2.67, 25.86], [3.02, 8.16, 27.65], [3.02, 3.04, 27.56], [0.01, 4.98, 30.73], [0.01, 1.1, 29.31], [0.01, 8.23, 29.26], [3.02, 6.66, 31.25], [3.04, 9.86, 31.19], [3.01, 2.84, 30.76], [0.03, 2.59, 33.59], [1.61, 8.51, 50.72], [4.47, 8.51, 50.72], [3.04, 0.33, 50.79], [3.04, 5.88, 50.91], [3.04, 9.33, 50.25], [0.03, 7.65, 49.69], [3.04, 1.9, 49.56], [3.04, 5.58, 49.36], [3.04, 9.33, 48.57], [3.04, 3.85, 49.17], [4.64, 6.22, 48.72], [1.45, 6.22, 48.72], [4.53, 1.19, 48.21], [1.56, 1.19, 48.21], [0.03, 3.5, 48.19], [0.03, 9.07, 48.11], [0.03, 1.93, 47.67], [3.04, 0.02, 47.04], [0.03, 5.42, 47.22], [0.03, 8.88, 46.47], [0.03, 1.88, 46.02], [0.03, 7.26, 46.13], [1.57, 9.59, 45.89], [4.52, 9.59, 45.89], [1.5, 4.58, 45.76], [4.59, 4.58, 45.76], [3.05, 6.88, 45.64], [3.05, 1.56, 45.6], [3.05, 5.3, 45.17], [0.03, 3.4, 44.55], [3.05, 8.74, 44.55], [3.05, 1.49, 43.94], [3.05, 5.23, 43.51], [3.04, 10.61, 43.45], [4.6, 2.21, 43.39], [1.5, 2.22, 43.39], [4.51, 7.89, 43.17], [1.58, 7.89, 43.17], [0.03, 10.18, 43.11], [0.03, 4.87, 43.05], [0.03, 8.61, 42.62], [3.05, 6.71, 42.0], [0.03, 1.36, 42.0], [0.03, 4.8, 41.38], [0.03, 8.54, 40.95], [0.03, 3.23, 40.9], [1.58, 5.53, 40.83], [4.51, 5.53, 40.83], [1.5, 0.51, 40.62], [4.6, 0.51, 40.62], [3.05, 2.8, 40.55], [3.05, 8.18, 40.5], [3.05, 1.23, 40.07], [0.03, 10.02, 39.45], [3.05, 4.67, 39.45], [3.05, 8.11, 38.83], [3.05, 1.16, 38.39], [3.05, 6.53, 38.35], [4.6, 8.84, 38.29], [1.49, 8.83, 38.29], [4.51, 3.8, 38.01], [1.58, 3.8, 38.01], [0.03, 6.07, 37.82], [0.03, 0.83, 37.97], [0.03, 4.47, 37.45], [3.05, 2.61, 36.87], [0.03, 8.04, 36.91], [0.03, 0.76, 36.32], [0.03, 4.29, 35.75], [0.03, 9.87, 35.79], [1.51, 1.54, 35.7], [4.59, 1.55, 35.7], [1.45, 7.14, 35.47], [4.63, 7.14, 35.47], [3.04, 9.36, 35.74], [3.05, 4.09, 35.26], [3.04, 7.89, 35.0], [0.03, 5.94, 34.48], [3.05, 0.39, 34.31], [3.05, 4.4, 33.64], [3.04, 8.14, 33.37], [3.05, 2.85, 32.88], [4.53, 5.22, 33.15], [1.56, 5.21, 33.16]], "relaxed_positions_A": [[3.02, 8.03, 6.69], [6.03, 4.52, 8.44], [6.03, 0.82, 8.44], [0.0, 8.02, 8.53], [3.01, 6.23, 10.21], [3.01, 9.8, 10.22], [3.01, 2.67, 10.02], [6.03, 8.01, 11.99], [6.03, 2.67, 11.87], [3.02, 4.46, 13.68], [3.02, 0.89, 13.68], [3.02, 8.02, 13.68], [0.0, 6.23, 15.42], [0.0, 9.81, 15.42], [0.0, 2.67, 15.42], [3.02, 8.02, 17.16], [3.02, 2.67, 17.16], [6.03, 4.46, 18.9], [6.03, 0.89, 18.9], [6.03, 8.02, 18.9], [3.02, 6.23, 20.64], [3.02, 9.81, 20.64], [3.02, 2.67, 20.64], [0.0, 8.02, 22.38], [0.0, 2.67, 22.38], [3.02, 4.46, 24.12], [3.02, 0.89, 24.12], [3.02, 8.02, 24.12], [0.0, 6.23, 25.86], [0.0, 9.81, 25.86], [0.0, 2.67, 25.86], [3.02, 8.09, 27.62], [3.02, 3.21, 27.58], [0.01, 4.91, 30.64], [0.01, 1.04, 29.26], [0.01, 8.17, 29.36], [3.03, 6.63, 31.24], [3.03, 9.8, 31.13], [3.03, 2.73, 30.84], [0.03, 2.61, 33.5], [1.61, 8.52, 50.66], [4.47, 8.52, 50.66], [3.04, 0.34, 50.73], [3.04, 5.88, 50.84], [3.04, 9.34, 50.19], [0.02, 7.65, 49.62], [3.04, 1.91, 49.5], [3.04, 5.58, 49.3], [3.04, 9.34, 48.51], [3.04, 3.85, 49.11], [4.64, 6.23, 48.66], [1.45, 6.23, 48.65], [4.52, 1.19, 48.15], [1.56, 1.19, 48.15], [0.03, 3.51, 48.13], [0.03, 9.07, 48.05], [0.03, 1.94, 47.61], [3.04, 0.02, 46.97], [0.03, 5.42, 47.16], [0.03, 8.89, 46.41], [0.03, 1.88, 45.96], [0.03, 7.27, 46.07], [1.57, 9.59, 45.82], [4.52, 9.6, 45.82], [1.49, 4.58, 45.69], [4.59, 4.58, 45.69], [3.04, 6.89, 45.57], [3.04, 1.57, 45.53], [3.04, 5.3, 45.11], [0.03, 3.4, 44.49], [3.04, 8.75, 44.49], [3.04, 1.5, 43.87], [3.04, 5.24, 43.44], [3.04, 10.61, 43.39], [4.59, 2.22, 43.32], [1.5, 2.22, 43.32], [4.51, 7.89, 43.11], [1.58, 7.89, 43.11], [0.03, 10.19, 43.04], [0.03, 4.87, 42.99], [0.03, 8.61, 42.56], [3.04, 6.71, 41.94], [0.03, 1.37, 41.94], [0.03, 4.81, 41.32], [0.03, 8.55, 40.89], [0.03, 3.23, 40.83], [1.58, 5.53, 40.77], [4.51, 5.53, 40.77], [1.49, 0.51, 40.56], [4.59, 0.51, 40.56], [3.04, 2.81, 40.49], [3.04, 8.19, 40.43], [3.04, 1.23, 40.0], [0.03, 10.02, 39.39], [3.04, 4.68, 39.39], [3.04, 8.12, 38.77], [3.04, 1.17, 38.34], [3.04, 6.53, 38.29], [4.6, 8.84, 38.25], [1.49, 8.84, 38.25], [4.51, 3.81, 38.0], [1.58, 3.81, 38.0], [0.03, 6.09, 37.83], [0.03, 0.87, 37.95], [0.03, 4.49, 37.42], [3.04, 2.64, 36.81], [0.03, 8.03, 36.84], [0.03, 0.78, 36.3], [0.03, 4.35, 35.74], [0.03, 9.89, 35.77], [1.5, 1.56, 35.67], [4.59, 1.56, 35.67], [1.45, 7.15, 35.44], [4.63, 7.15, 35.44], [3.04, 9.38, 35.72], [3.04, 4.17, 35.31], [3.04, 7.91, 34.98], [0.03, 5.98, 34.38], [3.05, 0.4, 34.28], [3.04, 4.39, 33.66], [3.04, 8.18, 33.36], [3.04, 2.81, 32.96], [4.53, 5.18, 33.13], [1.56, 5.18, 33.13]], "largest_force_eV_per_A": 0.052}, "notes_on_the_results": {"warnings": ["K₃Sb's bare levels, and so the dipole, are those of its partly filled plane, and may be far from a real surface's. So may the line-up, where the crystals hardly bond.", "InVO₄'s bare levels, and so the dipole, are those of its partly filled plane, and may be far from a real surface's. So may the line-up, where the crystals hardly bond.", "The joined cell has rearranged, moving an atom of K in K₃Sb by 1.4 Å, and another search could end elsewhere."]}, "run_times": ["structure search with the learned potential PET-MAD and D3 (124 atoms): 521 s on 16 vCPUs (AMD EPYC).", "r²SCAN+rVV10 potentials and edges of a bulk crystal in our DFT code, 2 runs (8 to 12 atoms): 6 to 9 s each on 16 vCPUs (AMD EPYC).", "HSE06 band edges of a bulk crystal in our DFT code, 2 runs (8 to 12 atoms): 11 to 23 s each on 16 vCPUs (Intel Xeon).", "r²SCAN+rVV10 relaxation of a slab in our DFT code, 3 runs (40 to 124 atoms): 83 to 714 s each on 16 vCPUs (AMD EPYC, Intel Xeon).", "r²SCAN+rVV10 single point of a slab in our DFT code, 3 runs (40 to 124 atoms): 21 to 112 s each on 16 vCPUs (AMD EPYC)."]}